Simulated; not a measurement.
{"reaction": "WO2Cl2 + PH3 → WO2(PH2)Cl + HCl", "what": "Protolysis in the gas: the PH2 of PH3 takes the place of Cl on W, and that leaves with its H.", "about": "One reaction of two uncharged molecules in the gas. The first is a precursor for atomic layer or chemical vapour deposition, a fragment of one or the product of its earlier exchanges, and the other a co-reactant, etchant, by-product or radical that it may meet. Such reactions run where doses overlap, and are only analogues of those on a surface. The reaction was listed by rule, so the same pair may react faster in another way, and its molecules may never have been made. Each is taken as a monomer, though some, such as BH3 and many of Al's, dimerise. Formulas show which atoms are joined, and no multiple bonds.", "method": {"program": "PySCF 2.15.1, in Gaussian basis sets with density fitting. Elements beyond Kr have scalar-relativistic core potentials, and lighter ones no relativity.", "search": "The learned potential OrbMol-v2 searched each molecule's shapes, conformers and spins. It sought the path from random guesses with the bonds half made, and by drawing the free molecules together, and followed each saddle down on both sides. Isomers of one complex are taken to interconvert freely.", "structures": "The lowest few forms of each molecule and the lowest path's saddles were relaxed in ωB97X-D3(BJ), in def2-TZVP with def2-SVP on C and H. So were that path's intermediates, and the reactants' complex and the deepest one where the potential binds them by over 34 kJ/mol, in one whole spin. That functional also gave the harmonic vibrations (by finite differences), the dipoles, the Mayer bond orders and the Hirshfeld charges, whose free atoms are spherical, spin-restricted Hartree–Fock ones.", "energies": "Single points on those structures in def2-TZVPD, with no counterpoise correction. ωB97M-V is the main method, and each molecule has the spin that is lowest in it. Open shells are unrestricted, and so is a singlet saddle, pair's complex or molecule with a partly filled d shell, where ωB97X-D3(BJ) finds that lower. Those states were tested for stability only in that functional, from which the others start. The d⁰ molecules of Cr, Ru and Os were tested too, unless a doubt says otherwise, but are taken as open shells only where all four functionals prefer that by 8 kJ/mol or more, since exact exchange favours it. Other singlet molecules are restricted and untested. r²SCAN has no exact exchange, and usually puts barriers too low. Spin–orbit coupling is left out, but for the levels of free O, OH and halogen atoms, which are from separate first-order PBE0 runs in our DFT code.", "CCSD(T)": "On restricted Hartree–Fock orbitals with a frozen core, in def2-TZVPP, plus MP2's change on going to def2-QZVPP. It isn't extrapolated to a complete basis. Transition metals' outer s and p shells, and the d shells of Ga to Br and In to I, are correlated in these valence bases with no counterpoise correction, which overbinds their saddles and complexes (by up to 26 kJ/mol, or 39%, in a few tests in MP2).", "thermal_terms": "Ideal gases at 1 bar, of rigid rotors with unscaled harmonic vibrations, each in one conformer. The entropy of modes under about 100 cm⁻¹ is damped by Grimme's formula. All the methods share these terms.", "rates": "Transition-state theory from the free reactants over each saddle, with Eckart's tunnelling. That is in series with their meeting, as hard spheres 5 Å across, and with the products' parting, by detailed balance with such a meeting (or for a single product, with its falling apart at kT/h). They're forward rates, in the limit of high pressure, with any complex in a steady state. An error of 10 kJ/mol changes one eightfold at 300 °C. The shared entropies' error can be tenfold too, and isn't in the spread."}, "known_errors": ["Against measurements on small molecules, ωB97M-V missed three of our five marks. Its reaction enthalpies are off by 7 kJ/mol on average (8%) in 27 cases with no transition metal, which passed, and by 20 (24%) in 14 with one, which missed. Its 16 rates of abstraction are off threefold on average, which passed. Its 12 other rates are off twentyfold, and their changes between like cases by 106%, which missed. The worst are its only two of transition metals: Ti(NMe2)4 with NH3 is ten million times too slow, for no known reason, and Fe(CO)4 with H2, which changes spin, 20,000 times too fast. Its 20 activation energies are off by 7 kJ/mol (42%), which missed. In that order CCSD(T), which lacks that Ti case, is off by 6%, 16%, elevenfold, eightfold and 21%. Four more cases have no calculated rate. Nearly all the rates are of silanes and germanes, and none is of Mo, W, Ru, Rh or Ir, nor of an exchange between centres, a silylation, an addition to an oxo or a transfer of O.", "In 47 random cases with a rate, most of them small, a separate search from other random starts gave one over ten times higher in 1 (2%), by 300,000 times, and over ten times lower in 2.", "DFT refines only the potential's lowest saddle for a stage, unless that fails. "], "molecules": {"WO2Cl2": {"spin": "singlet", "reacting_bonds": ["W–Cl 2.25 Å, order 1.09"], "charges_e": ["W +0.78"], "dipole_D": 1.84, "symmetry_number": 2}, "PH3": {"spin": "singlet", "reacting_bonds": ["H–P 1.42 Å, order 0.98"], "dipole_D": 0.72, "symmetry_number": 3}, "WO2(PH2)Cl": {"spin": "singlet", "reacting_bonds": ["W–P 2.44 Å, order 1.06"], "charges_e": ["W +0.71"], "dipole_D": 2.77, "symmetry_number": 1}, "HCl": {"spin": "singlet", "reacting_bonds": ["H–Cl 1.28 Å, order 0.99"], "dipole_D": 1.26, "symmetry_number": 1}}, "reaction_enthalpy_at_298_K_kJ_mol": {"ωB97M-V": 80.7, "PW6B95-D3(BJ)": 80.9, "PBE0-D3(BJ)": 76.4, "r²SCAN-D4": 84.8, "CCSD(T)": 79.6, "range": "8.4 kJ/mol, 10% of their mean size", "signs": "agree"}, "of_which_zero_point_kJ_mol": -3.8, "reaction_entropy_at_298_K_J_mol_K": 2.5, "ωB97M-V_reaction_free_energy_at_1_bar_kJ_mol": {"100 °C": 79.8, "200 °C": 79.3, "300 °C": 78.6, "400 °C": 77.8}, "paths": [{"whole_spin": "singlet", "tries": 192, "path": "The lowest found. A lower one may exist.", "stages": [{"saddle_between": "the reactants' complex and the products' complex, by descents in DFT", "imaginary_mode_cm-1": "735i", "enthalpy_over_the_free_reactants_at_298_K_kJ_mol": {"ωB97M-V": 121.7, "PW6B95-D3(BJ)": 114.8, "PBE0-D3(BJ)": 99.2, "r²SCAN-D4": 104.5, "CCSD(T)": 117.4, "range": "22.5 kJ/mol, 20% of their mean size", "signs": "agree"}, "of_which_zero_point_kJ_mol": -2.2, "entropy_at_298_K_J_mol_K": -142.8, "parting": ["W–Cl 2.66 Å, order 0.44", "H–P 1.78 Å, order 0.38"], "forming": ["W–P 2.53 Å, order 0.82", "H–Cl 1.47 Å, order 0.57"], "charge_on_the_first_reactants_atoms_e": -0.16, "structure_Å": "W 0.00 0.00 0.00; Cl -1.71 1.36 1.52; Cl -1.86 0.03 -1.36; O 1.12 1.14 -0.54; O 0.66 -1.53 -0.32; P 0.70 -0.03 2.43; H 0.26 -1.29 2.87; H -0.63 1.15 2.50; H 2.10 -0.21 2.49"}], "lowest_complexes_found": [{"what": "the reactants' complex", "enthalpy_over_the_free_reactants_at_298_K_kJ_mol": {"ωB97M-V": -26.5, "PW6B95-D3(BJ)": -29.5, "PBE0-D3(BJ)": -36.6, "r²SCAN-D4": -29.5, "range": "10.1 kJ/mol, 33% of their mean size", "signs": "agree"}, "entropy_at_298_K_J_mol_K": -147.9, "parting": ["W–Cl 2.37 Å, order 0.86", "H–P 1.40 Å, order 0.95"], "forming": ["W–P 2.57 Å, order 0.59", "H–Cl 3.21 Å, order 0.00"], "charge_on_the_first_reactants_atoms_e": -0.34}]}], "rates": {"°C": [100, 200, 300, 400], "log10_rate_constant_cm3_per_molecule_and_s": {"ωB97M-V": [-30.8, -27.1, -24.6, -22.8], "PW6B95-D3(BJ)": [-29.8, -26.3, -24.0, -22.3], "PBE0-D3(BJ)": [-27.6, -24.6, -22.5, -21.1], "r²SCAN-D4": [-28.4, -25.2, -23.0, -21.5], "CCSD(T)": [-30.2, -26.6, -24.2, -22.5], "range": [3.2, 2.5, 2.1, 1.7]}, "ωB97M-V_log10_chance_per_collision": [-21.4, -17.7, -15.3, -13.6], "ωB97M-V_limited_at_300_°C_by": "a saddle", "ωB97M-V_tunnelling_factor_at_the_highest_saddle": [1.4, 1.2, 1.2, 1.1]}, "run_times": ["search over shapes, conformers and spins, with the learned potential OrbMol-v2, 4 runs (2 to 7 atoms): 10 to 26 s each on 4 vCPUs (AMD EPYC, Intel Xeon).", "ωB97X-D3(BJ) relaxations and vibrations, and single points in four functionals, in PySCF, 2 runs (5 to 7 atoms): 180 to 385 s each on 8 vCPUs (AMD EPYC).", "ωB97X-D3(BJ) relaxations and vibrations, and single points in four functionals, in PySCF, 2 runs (2 to 4 atoms): 8 to 21 s each on 4 vCPUs (AMD EPYC).", "search for a reaction's path, with the learned potential OrbMol-v2, 2 runs (9 atoms): 199 to 416 s each on 16 vCPUs (AMD EPYC).", "ωB97X-D3(BJ) saddle search and vibrations, and single points in four functionals, in PySCF (9 atoms): 1,795 s on 8 vCPUs (AMD EPYC).", "ωB97X-D3(BJ) relaxation of a complex, its vibrations, and single points in four functionals, in PySCF (9 atoms): 486 s on 8 vCPUs (AMD EPYC).", "CCSD(T) in a triple-zeta basis, and MP2 in that and a quadruple-zeta one, in PySCF (9 atoms): 892 s on 16 vCPUs (AMD EPYC).", "CCSD(T) in a triple-zeta basis, and MP2 in that and a quadruple-zeta one, in PySCF, 2 runs (5 to 7 atoms): 248 to 359 s each on 8 vCPUs (AMD EPYC).", "CCSD(T) in a triple-zeta basis, and MP2 in that and a quadruple-zeta one, in PySCF, 2 runs (2 to 4 atoms): 4 to 7 s each on 4 vCPUs (AMD EPYC)."]}